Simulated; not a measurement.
{"material": "P-3m1 CaI₂(0001) on R-3m Bi₂Te₃(0001)", "family": "junctions of semiconductors and insulators", "design": {"substrate": "Bi2Te3", "film": "CaI2", "fit": 1}, "method": "One abrupt interface between two stoichiometric slabs in vacuum, at 0 K, with the film strained to the substrate. Indices are on the axes of each space group's standard setting. Each crystal was relaxed beforehand in r²SCAN+rVV10 in VASP. The learned potential PET-MAD ranked its faces and endings, and with D3 chose the arrangement, and but for magnetic metals and some other magnets set the film's thinning and inner displacements and each slab's far face, which DFT holds as they are. r²SCAN+rVV10 in our DFT code (PAW, 480 eV, dipole correction) relaxed up to 6 Å on each side of the interface, and the same atoms of each slab alone, for up to three pairs of endings. The values are those of the pair with the highest work of separation less the cost of its two cuts, which is the potential's less what the bare slabs gain in DFT. Band edges are those of the unstrained bulk crystals in HSE06, plus any spin–orbit shift, lined up by the atoms' potentials in each slab's middle, and followed to the interface along any field there. The spin–orbit shifts of Bi₂Te₃ are HSE06's own, on that build. They're how far the whole zone's edges move, against the mean potential, when the coupling is turned on. The spin–orbit shifts of CaI₂ are from r²SCAN in VASP.", "check_against_measurements": {"summary": "The valence offsets were compared with published measurements on 103 pairs, whatever face was measured, and the conduction offsets on 40, many of them derived from measured gaps. They were 0.91 and 0.93 eV off (root mean square). Half of the valence offsets were within 0.38 eV, but 19 missed by over 1 eV, and the worst by 3.9 eV. Sorted afterwards, those with a face that is said to be made neutral by a partly filled plane, or with a warning of a field, did no better than predicting no change, and those with a gap of over 6 eV were about 1.2 eV off. The work and the dipole are unchecked. About a fifth of the library was added after this comparison: most of its magnets, ordered alloys and semimetals, every crystal of over 24 atoms, and those with Pr, Nd or a noble gas.", "properties": {"valence offset": {"bar": "missed, with a mean error in a change of 0.92 eV, against a bar of 0.35 and 1.76 for predicting no change", "least_change_taken_as_resolved": "0.95 eV"}, "conduction offset": {"bar": "missed, with a mean error in a change of 0.70 eV, against a bar of 0.35 and 1.42 for predicting no change", "least_change_taken_as_resolved": "0.95 eV"}}}, "known_limit": "Our DFT code often warns that a k-mesh, which is shifted off Γ, lacks the crystal's symmetry. For 107 bulk crystals with that warning, the HSE06 gaps were within 0.1 eV of VASP's. Its effect on the slabs is untested.", "warnings": ["Nothing tests how far the two crystals would react in time, or whether this interface could be grown. Other faces, endings or oxygen contents can give very different values."], "caution": "Some of these results are doubtful; see the notes after them.", "substrate": {"formula": "Bi2Te3", "space_group": "R-3m", "lattice_lengths_A": [4.393, 4.393, 31.582], "face": "(0001)", "cells_in_the_ending": 1, "outer_planes_before_relaxing": "Te, Bi at 1.7 Å", "on_the_relaxed_bare_face": "each element's outermost atom lies at a depth of 0.0 Å for Te and 1.7 Å for Bi", "hse06_gap_eV": 0.08, "r2scan_rvv10_gap_without_spin_orbit_coupling_eV": 0.72, "spin_orbit_coupling_included": true, "bare_ionisation_energy_eV": 5.29, "bare_electron_affinity_eV": 5.21}, "film": {"formula": "CaI2", "space_group": "P-3m1", "lattice_lengths_A": [4.473, 4.473, 6.988], "face": "(0001)", "cells_in_the_ending": 1, "outer_planes_before_relaxing": "I, Ca at 1.8 Å", "on_the_relaxed_bare_face": "each element's outermost atom lies at a depth of 0.0 Å for I and 1.8 Å for Ca", "note": "The lattice lengths are the unstrained crystal's, and the bare levels the strained film's.", "hse06_gap_eV": 4.28, "r2scan_rvv10_gap_without_spin_orbit_coupling_eV": 3.91, "spin_orbit_coupling_included": true, "bare_ionisation_energy_eV": 6.75, "bare_electron_affinity_eV": 2.48}, "fit": "1 cell of CaI₂(0001) on 1 of Bi₂Te₃(0001), with [1-210] along [1-210], in 16.7 Å² and 24 atoms; the film is strained by −1.8% and −1.8% in the plane and +1.6% along its normal", "values": {"valence_offset_eV": -1.58, "conduction_offset_eV": 2.61, "work_of_separation_J_per_m2": 0.21, "shortest_distance_across_A": 4.2, "interface_dipole_eV": -0.12, "alignment": "straddling (type I), with the lower conduction edge in Bi₂Te₃ and the higher valence edge in Bi₂Te₃"}, "standard_errors": {}, "definitions": {"valence_offset_eV": "The film's valence edge less the substrate's.", "conduction_offset_eV": "The film's conduction edge less the substrate's.", "work_of_separation_J_per_m2": "The energy to part the interface into two relaxed slabs, with the film still strained.", "shortest_distance_across_A": "The shortest distance between an atom of the substrate and one of the film.", "interface_dipole_eV": "How far joining raises the film's levels against the substrate's, from where a common vacuum level puts them."}, "search": ["the learned potential PET-MAD, with D3's dispersion, relaxed 32 placings, and has a work of separation of 0.22 J/m² for this one", "Bi₂Te₃ ends, before relaxing and in one cell of its face, in Te, Bi at 1.7 Å", "CaI₂ ends, before relaxing and in one cell of its face, in I, Ca at 1.8 Å"], "other_endings": [], "bonding": "shortest distance across 4.20 Å (I–Te, the film's atom first); contacts within 1.17 times their covalent radii and 0.7 Å of both atoms' shortest: none", "structure": {"cell_A": [[4.393, 0.0, 0.0], [-2.197, 3.805, 0.0], [0.0, 0.0, 64.0]], "symbols": "Te Bi Te Bi Te Te Bi Te Bi Te Te Bi Te Bi Te I Ca I I Ca I I Ca I", "substrate_atoms": 15, "positions_from_the_learned_potential_A": [[0.01, 0.0, 7.16], [2.2, 1.27, 8.87], [0.0, 2.54, 10.93], [0.0, 0.0, 12.97], [2.2, 1.27, 14.69], [0.0, 2.54, 17.7], [2.2, 3.8, 19.42], [2.2, 1.27, 21.46], [0.0, 2.54, 23.49], [2.2, 3.8, 25.21], [2.2, 1.27, 28.22], [-0.0, 2.54, 29.94], [4.39, 0.0, 31.97], [2.19, 1.27, 34.04], [-0.01, 2.54, 35.75], [0.02, 0.05, 56.84], [2.21, 1.32, 55.04], [0.01, 2.59, 53.23], [0.01, 0.05, 49.78], [2.21, 1.32, 47.96], [0.01, 2.59, 46.15], [2.2, 1.3, 42.71], [0.01, 2.56, 40.92], [0.01, 0.02, 39.1]], "relaxed_positions_A": [[0.01, 0.0, 7.16], [2.2, 1.27, 8.87], [0.0, 2.54, 10.93], [0.0, 0.0, 12.97], [2.2, 1.27, 14.69], [0.0, 2.54, 17.7], [2.2, 3.8, 19.42], [2.2, 1.27, 21.46], [0.0, 2.54, 23.49], [2.2, 3.8, 25.21], [2.2, 1.27, 28.22], [0.0, 2.54, 29.94], [4.39, 0.0, 31.99], [2.19, 1.27, 34.03], [-0.01, 2.54, 35.74], [0.01, 0.05, 56.87], [2.21, 1.31, 55.07], [0.01, 2.58, 53.26], [0.01, 0.05, 49.81], [2.21, 1.32, 47.99], [0.01, 2.58, 46.18], [2.2, 1.29, 42.71], [0.01, 2.56, 40.9], [0.0, 0.02, 39.1]], "largest_force_eV_per_A": 0.013}, "notes_on_the_results": {"warnings": ["Spin–orbit coupling may close or invert Bi₂Te₃'s gap, so its edges may be out by a few tenths of an eV.", "The joined cell has rearranged, moving an atom of I in CaI₂ by 2.5 Å, and another search could end elsewhere.", "The comparison with measurements had no search of the whole zone, and took every spin–orbit shift from r²SCAN, so it doesn't test how the edges of Bi₂Te₃ are found here."]}, "run_times": ["structure search with the learned potential PET-MAD and D3 (24 atoms): 87 s on 16 vCPUs (Intel Xeon).", "r²SCAN+rVV10 potentials and edges of a bulk crystal in our DFT code, 2 runs (3 to 5 atoms): 3 to 7 s each on 16 vCPUs (AMD EPYC).", "HSE06 band edges of a bulk crystal in our DFT code, 2 runs (3 to 5 atoms): 5 to 10 s each on 16 vCPUs (AMD EPYC).", "r²SCAN+rVV10 relaxation of a slab in our DFT code, 3 runs (9 to 24 atoms): 17 to 40 s each on 16 vCPUs (AMD EPYC, Intel Xeon).", "r²SCAN+rVV10 single point of a slab in our DFT code, 3 runs (9 to 24 atoms): 9 to 57 s each on 16 vCPUs (AMD EPYC, Intel Xeon).", "HSE06 band edges of Bi₂Te₃, at listed points and over the zone, in our DFT code (5 atoms): 14 s on 16 vCPUs (AMD EPYC).", "HSE06 band edges of Bi₂Te₃ over the zone, without and with spin–orbit coupling, each started from r²SCAN, in our DFT code (5 atoms): 174 s on 16 vCPUs (Intel Xeon).", "HSE06 band edges of CaI₂, at listed points and over the zone, in our DFT code (3 atoms): 13 s on 16 vCPUs (AMD EPYC)."]}